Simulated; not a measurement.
{"formula": "Al2VO4(OH)3", "space_group": "C2/m", "property": "Bader charges", "method": {"name": "r²SCAN, with Bader's analysis of the density", "program": "our DFT code", "known_error": "In our tests on over 100 crystals, our DFT code's and VASP's mean charges of an element differed by 0.01 e in the median, and by about 0.3 e at most, in perchlorates, where our DFT code's match a calculation with all the electrons."}, "notes": ["Sites are numbered by element in the order of the structure's list, and are given only where an element's atoms differ by 0.05 e or more.", "A Bader charge is not an oxidation state: in a salt it's usually smaller, and in an alloy it also counts how the atoms share the space.", "Our own script averages the atoms' charges, and gives any maximum of the density on a bond between two like atoms of a non-metal or metalloid to those atoms.", "The remaining notes are on the crystal's structure and ground state.", "In our tests on thirteen oxides of pentavalent V, the gap in r²SCAN was from 13% narrower than the measured one to 30% wider, and more often wider."], "values": {"mean_charges_e": {"Al": 2.6, "V": 2.33, "O": -1.34, "H": 0.63}, "charges_of_unlike_sites_e": {"O1": -1.51, "O2": -1.25, "O3": -1.26, "O4": -1.21, "O5": -1.49}, "mean_basin_volumes_Å3": {"Al": 3.3, "V": 7.7, "O": 16.7, "H": 2.0}}, "structure": {"cell": {"a": 13.687, "b": 8.287, "c": 5.25, "beta": 112.7}, "sites": [["Al", "4g", 0, 0.1912, 0], ["Al", "4i", 0.178, 0, 0.9582], ["V", "4i", 0.3464, 0, 0.6144], ["O", "4i", 0.0853, 0, 0.1841], ["O", "4i", 0.2404, 0, 0.7108], ["O", "4i", 0.2951, 0, 0.2608], ["O", "8j", 0.0796, 0.3312, 0.2744], ["O", "8j", 0.0988, 0.1765, 0.8337], ["H", "4i", 0.1292, 0, 0.3813], ["H", "8j", 0.0988, 0.2444, 0.6844]], "relaxed_in": "r²SCAN", "starting_structure": "a guess, made by putting other elements into another crystal's structure, and relaxing or resizing it with learned potentials"}, "ground_state": {"method": "r²SCAN", "program": "our DFT code", "energy_above_hull_meV_per_atom": 0, "magnetic_order": "none"}, "run_times": {"this_property": ["Our DFT code, r²SCAN single point with Bader charges (26 atoms, 135 k-points): 12 s on 16 vCPUs (Intel Xeon)."]}}